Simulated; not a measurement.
{"series": "Ideal strengths of MAX-phase V2AlC", "what_changes": "the load", "about": "These values are gathered from the members' own records, and the series may have further members that aren't given here. A pair of members is compared in the methods that have both. The methods disagree on it if two put it in opposite orders, each by more than any stated margin, and it's otherwise too close to tell if one is within that margin. Signs are counted likewise. A percentage is null where the mean size is within the margin. Agreement between methods doesn't show that they're right.", "quantities": [{"quantity": "the peak stress, in GPa", "methods_and_checks": [{"for": ["tension along [0 0 0 1]", "tension along [1 0 -1 0]", "tension along [2 -1 -1 0]"], "about": "The ideal strength is the first peak of the true stress against the engineering strain, along a path that keeps the cell's periodicity and the symmetry that the load leaves. It is an upper bound for a crystal with no defects, and real ones usually fail far below it. Each functional followed its own path in VASP 6.6.1 (a patched build). On the cases calculated so far, the main method missed its check against published measurements, most of them taken from abstracts or at second hand: the limit in tension should be at least the strength of the best whiskers, nanowires and sheets, and was 2.4 times that at the median of 31 axes. But it was over 10% below in 5, mostly fcc metals along [1 1 0], whose measurements are themselves doubtful. Over all, the order was right in 84% of the pairs whose measurements differ by over 30%."}, {"for": ["shear on (0 0 0 1) along [1 -1 0 0]", "shear on (0 0 0 1) along [2 -1 -1 0]", "shear on (1 0 -1 0) along [-1 2 -1 0]"], "about": "The ideal strength is the first peak of the true stress against the engineering strain, along a path that keeps the cell's periodicity and the symmetry that the load leaves. It is an upper bound for a crystal with no defects, and real ones usually fail far below it. Each functional followed its own path in VASP 6.6.1 (a patched build). On the cases calculated so far, the main method missed its check against published measurements, most of them taken from abstracts or at second hand: a crystal's lowest limit in shear differed from the stress at an indenter's first pop-in by 38% (1.9 GPa) at the median of 22 crystals, and was the higher in 12, and the order was right in 83% of the pairs whose measurements differ by over 30%."}], "members": [{"member": "tension along [0 0 0 1]", "r2SCAN": 34.6, "PBEsol": 33.5, "RPBE": 29.8}, {"member": "tension along [1 0 -1 0]", "r2SCAN": 31.6, "PBEsol": 32.2, "RPBE": 27.9}, {"member": "tension along [2 -1 -1 0]", "note": "In r²SCAN the path becomes unstable at very roughly 17.7% strain and 32.0 GPa, which is 93% of its highest stress, by a long elastic wave that runs along about (0, -1, 0) in x, y and z and moves the atoms along (0, 0, 1). The tests place it only between 31.8 and 33.4 GPa. Beyond that the crystal would leave this path. It may fail there, or turn into a less symmetric form that carries more, which wasn't followed. At the highest stress, r²SCAN has a state with moments of up to 0.32 μB that is 4.3 meV an atom lower. On the same structure its stress is about 31.8 GPa, against 34.2 without spin.", "r2SCAN": 34.2, "PBEsol": 33.9, "RPBE": 30.8}, {"member": "shear on (0 0 0 1) along [1 -1 0 0]", "r2SCAN": 14.5, "PBEsol": 13.9, "RPBE": 12.5}, {"member": "shear on (0 0 0 1) along [2 -1 -1 0]", "r2SCAN": 16.0, "PBEsol": 15.4, "RPBE": 13.8}, {"member": "shear on (1 0 -1 0) along [-1 2 -1 0]", "r2SCAN": 24.6, "PBEsol": 24.9, "RPBE": 22.6}], "agreement": {"margin": 0.2, "all methods": {"on_each_member's_sign": {"agree": 6, "disagree": 0}, "on_each_pair's_order": {"agree": 14, "disagree": 1}}, "PBEsol against r2SCAN": {"on_each_member's_sign": {"agree": 6, "disagree": 0}, "on_each_pair's_order": {"agree": 14, "disagree": 1}, "mean_difference": -0.283, "mean_absolute_difference_as_percent_of_the_mean_size": 2.3, "mean_absolute_difference_in_changes_between_members_as_percent_of_their_mean_size": 7.1}, "RPBE against r2SCAN": {"on_each_member's_sign": {"agree": 6, "disagree": 0}, "on_each_pair's_order": {"agree": 14, "disagree": 1}, "mean_difference": -3.02, "mean_absolute_difference_as_percent_of_the_mean_size": 11.6, "mean_absolute_difference_in_changes_between_members_as_percent_of_their_mean_size": 12.5}}}, {"quantity": "the strain at the peak, in per cent", "methods_and_checks": [{"for": ["tension along [0 0 0 1]", "tension along [1 0 -1 0]", "tension along [2 -1 -1 0]"], "about": "The ideal strength is the first peak of the true stress against the engineering strain, along a path that keeps the cell's periodicity and the symmetry that the load leaves. It is an upper bound for a crystal with no defects, and real ones usually fail far below it. Each functional followed its own path in VASP 6.6.1 (a patched build). On the cases calculated so far, the main method missed its check against published measurements, most of them taken from abstracts or at second hand: the limit in tension should be at least the strength of the best whiskers, nanowires and sheets, and was 2.4 times that at the median of 31 axes. But it was over 10% below in 5, mostly fcc metals along [1 1 0], whose measurements are themselves doubtful. Over all, the order was right in 84% of the pairs whose measurements differ by over 30%."}, {"for": ["shear on (0 0 0 1) along [1 -1 0 0]", "shear on (0 0 0 1) along [2 -1 -1 0]", "shear on (1 0 -1 0) along [-1 2 -1 0]"], "about": "The ideal strength is the first peak of the true stress against the engineering strain, along a path that keeps the cell's periodicity and the symmetry that the load leaves. It is an upper bound for a crystal with no defects, and real ones usually fail far below it. Each functional followed its own path in VASP 6.6.1 (a patched build). On the cases calculated so far, the main method missed its check against published measurements, most of them taken from abstracts or at second hand: a crystal's lowest limit in shear differed from the stress at an indenter's first pop-in by 38% (1.9 GPa) at the median of 22 crystals, and was the higher in 12, and the order was right in 83% of the pairs whose measurements differ by over 30%."}], "members": [{"member": "tension along [0 0 0 1]", "r2SCAN": 20.0, "PBEsol": 20.0, "RPBE": 20.0}, {"member": "tension along [1 0 -1 0]", "r2SCAN": 27.5, "PBEsol": 25.0, "RPBE": 25.0}, {"member": "tension along [2 -1 -1 0]", "note": "In r²SCAN the path becomes unstable at very roughly 17.7% strain and 32.0 GPa, which is 93% of its highest stress, by a long elastic wave that runs along about (0, -1, 0) in x, y and z and moves the atoms along (0, 0, 1). The tests place it only between 31.8 and 33.4 GPa. Beyond that the crystal would leave this path. It may fail there, or turn into a less symmetric form that carries more, which wasn't followed. At the highest stress, r²SCAN has a state with moments of up to 0.32 μB that is 4.3 meV an atom lower. On the same structure its stress is about 31.8 GPa, against 34.2 without spin.", "r2SCAN": 22.5, "PBEsol": 22.5, "RPBE": 24.1}, {"member": "shear on (0 0 0 1) along [1 -1 0 0]", "r2SCAN": 12.2, "PBEsol": 11.8, "RPBE": 11.8}, {"member": "shear on (0 0 0 1) along [2 -1 -1 0]", "r2SCAN": 14.0, "PBEsol": 14.0, "RPBE": 14.0}, {"member": "shear on (1 0 -1 0) along [-1 2 -1 0]", "r2SCAN": 24.5, "PBEsol": 24.5, "RPBE": 24.5}], "agreement": {"margin": 2.0, "all methods": {"on_each_member's_sign": {"agree": 6, "disagree": 0}, "on_each_pair's_order": {"agree": 11, "disagree": 0, "too_close_to_tell": 4}}, "PBEsol against r2SCAN": {"on_each_member's_sign": {"agree": 6, "disagree": 0}, "on_each_pair's_order": {"agree": 12, "disagree": 0, "too_close_to_tell": 3}, "mean_difference": -0.483, "mean_absolute_difference_as_percent_of_the_mean_size": 2.4, "mean_absolute_difference_in_changes_between_members_as_percent_of_their_mean_size": 12.4}, "RPBE against r2SCAN": {"on_each_member's_sign": {"agree": 6, "disagree": 0}, "on_each_pair's_order": {"agree": 11, "disagree": 0, "too_close_to_tell": 4}, "mean_difference": -0.217, "mean_absolute_difference_as_percent_of_the_mean_size": 3.7, "mean_absolute_difference_in_changes_between_members_as_percent_of_their_mean_size": 19.6}}}]}